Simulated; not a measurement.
{"formula": "Li3Ir2Ga3", "space_group": "R3m", "property": "Bader charges", "method": {"name": "r²SCAN, with Bader's analysis of the density", "program": "our DFT code", "known_error": "In our tests on over 100 crystals, our DFT code's and VASP's mean charges of an element differed by 0.01 e in the median, and by about 0.3 e at most, in perchlorates, where our DFT code's match a calculation with all the electrons."}, "notes": ["Sites are numbered by element in the order of the structure's list, and are given only where an element's atoms differ by 0.05 e or more.", "A Bader charge is not an oxidation state: in a salt it's usually smaller, and in an alloy it also counts how the atoms share the space.", "Our own script averages the atoms' charges, and gives any maximum of the density on a bond between two like atoms of a non-metal or metalloid to those atoms.", "Electrons between the atoms, as in an electride, count as an atom's unless the density has a maximum there.", "The values leave out spin–orbit coupling."], "values": {"mean_charges_e": {"Li": 0.85, "Ir": -1.68, "Ga": 0.27}, "charges_of_unlike_sites_e": {"Ir1": -1.64, "Ir2": -1.72, "Ga1": 0.29, "Ga2": 0.38, "Ga3": 0.14}, "mean_basin_volumes_Å3": {"Li": 3.2, "Ir": 26.6, "Ga": 15.1}}, "structure": {"cell": {"a": 4.236, "c": 20.843}, "sites": [["Li", "3a", 0, 0, 0], ["Li", "3a", 0, 0, 0.128], ["Li", "3a", 0, 0, 0.4993], ["Ir", "3a", 0, 0, 0.2544], ["Ir", "3a", 0, 0, 0.7455], ["Ga", "3a", 0, 0, 0.3795], ["Ga", "3a", 0, 0, 0.6224], ["Ga", "3a", 0, 0, 0.8697]], "relaxed_in": "r²SCAN", "starting_structure": "a guess, made by putting other elements into another crystal's structure, and relaxing or resizing it with learned potentials"}, "ground_state": {"method": "r²SCAN", "program": "our DFT code", "energy_above_hull_meV_per_atom": 0, "magnetic_order": "none"}, "run_times": {"this_property": ["Our DFT code, r²SCAN single point with Bader charges (8 atoms, 864 k-points): 45 s on 4 vCPUs (Intel Xeon)."]}}